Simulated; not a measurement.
{"material": "Fd-3m TiW(100) [bcc (100)] on Fm-3m NaH(100)", "family": "metals on semiconductors and insulators", "design": {"substrate": "NaH", "film": "TiW", "fit": 1}, "method": "One abrupt interface between two stoichiometric slabs in vacuum, at 0 K, with the film strained to the substrate. Indices are on the axes of each space group's standard setting. Each crystal was relaxed beforehand in r²SCAN+rVV10 in VASP. The learned potential PET-MAD ranked its faces and endings, and with D3 chose the arrangement, and but for magnetic metals and some other magnets set the film's thinning and inner displacements and each slab's far face, which DFT holds as they are. r²SCAN+rVV10 in our DFT code (PAW, 480 eV, dipole correction) relaxed up to 6 Å on each side of the interface, and the same atoms of each slab alone, for up to three pairs of endings. The values are those of the pair with the highest work of separation less the cost of its two cuts, which is the potential's less what the bare slabs gain in DFT. Band edges are those of the unstrained bulk crystals in HSE06, plus any spin–orbit shift from r²SCAN in VASP, lined up by the atoms' potentials in each slab's middle, and followed to the interface along any field there.", "check_against_measurements": {"summary": "The barriers were compared with published measurements on 249 pairs, whatever face was measured and with a pair's two barriers related by its measured gap, and were 0.45 eV off for electrons and 0.53 for holes (root mean square), with the largest misses on wide gaps. Their differences between two substrates under one metal beat predicting none, though for electrons only narrowly without the gaps of over 5 eV, but those between two metals on one substrate didn't: they were 0.44 eV off against 0.38, though 70% of those measured at 0.2 eV or more had the right sign. The works were compared with those of 62 pairs, mostly from liquid drops on ceramics or glass and then raised by 28% (the median by which the solid metals' calculated surface energies exceed their liquids' measured surface tensions), and were 0.76 J/m² too high on average, most of all on nitrides, SiC and diamond, and their differences were worse than predicting none (1.04 against 0.54 J/m²). The dipole is unchecked. Where two metals' barriers were calculated to differ by 0.65 eV or more, the measured difference was typically a third of that, so a ranking of metals is the calculation's, and may not hold in real contacts. The 25 electron barriers that were calculated at 0.6 eV or less, with 1.5 eV or more for holes, were 0.5 eV too low on average. About a fifth of the library was added after this comparison: most of its magnets, ordered alloys and semimetals, every crystal of over 24 atoms, and those with Pr, Nd or a noble gas. Eleven electron barriers with those metals, seven of them Cr's, were then 0.77 eV off, or 0.43 without Cr on BN, which was 2.2 eV too low. Three more were stopped unfinished.", "properties": {"electron barrier": {"bar": "missed, with an error in a change of substrate of 0.63 eV, against a bar of 0.40 and 1.31 for predicting no change", "least_change_taken_as_resolved": "0.65 eV"}, "hole barrier": {"bar": "missed, with an error in a change of substrate of 0.80 eV, against a bar of 0.40 and 1.71 for predicting no change", "least_change_taken_as_resolved": "0.8 eV"}}, "failed": {"a barrier's change between two metals on one substrate": "an error of 0.44 eV, against a bar of 0.40 and 0.38 for predicting no change", "work of separation": "an error in a change of 1.04 J/m², against a bar of 0.45 and 0.54 for predicting no change"}}, "known_limit": "Against measurements of liquid metals on crystals with a gap, this method's works of separation did worse than predicting no change. They are those of ideal, clean faces, and can be many times the measured ones, above all on diamond, SiC and nitrides. Our DFT code often warns that a k-mesh, which is shifted off Γ, lacks the crystal's symmetry. For 107 bulk crystals with that warning, the HSE06 gaps were within 0.1 eV of VASP's. Its effect on the slabs is untested.", "warnings": ["TiW is a small ordered cell, which stands for a crystal whose mixed atoms are usually disordered.", "Nothing tests how far the two crystals would react in time, or whether this interface could be grown. Other faces, endings or oxygen contents can give very different values."], "caution": "Some of these results are doubtful; see the notes after them.", "substrate": {"formula": "NaH", "space_group": "Fm-3m", "lattice_lengths_A": [4.759, 4.759, 4.759], "face": "(100)", "cells_in_the_ending": 1, "outer_planes_before_relaxing": "NaH, NaH at 2.4 Å", "on_the_relaxed_bare_face": "each element's outermost atom lies at a depth of 0.0 Å for H and 0.0 Å for Na", "hse06_gap_eV": 4.9, "r2scan_rvv10_gap_without_spin_orbit_coupling_eV": 4.4, "spin_orbit_coupling_included": false, "bare_ionisation_energy_eV": 5.01, "bare_electron_affinity_eV": 0.11}, "film": {"formula": "TiW", "space_group": "Fd-3m", "lattice_lengths_A": [6.341, 6.341, 6.341], "face": "(100)", "cells_in_the_ending": 1, "outer_planes_before_relaxing": "TiW, TiW at 1.6 Å", "on_the_relaxed_bare_face": "each element's outermost atom lies at a depth of 0.0 Å for Ti and 0.3 Å for W", "note": "The lattice lengths are the unstrained crystal's, and the bare levels the strained film's.", "bare_work_function_eV": 3.8}, "fit": "5 cells of TiW(100) on 9 of NaH(100), with [031] along [011], in 101.9 Å² and 224 atoms; the film is strained by +0.7% and +0.7% in the plane and −0.9% along its normal", "values": {"electron_barrier_eV": 1.0, "hole_barrier_eV": 3.89, "work_of_separation_J_per_m2": 1.1, "shortest_distance_across_A": 1.84, "interface_dipole_eV": 2.68}, "standard_errors": {}, "definitions": {"electron_barrier_eV": "The substrate's conduction edge less the Fermi level.", "hole_barrier_eV": "The Fermi level less the substrate's valence edge.", "work_of_separation_J_per_m2": "The energy to part the interface into two relaxed slabs, with the film still strained.", "shortest_distance_across_A": "The shortest distance between an atom of the substrate and one of the film.", "interface_dipole_eV": "How far joining raises the film's levels against the substrate's, from where a common vacuum level puts them."}, "search": ["the learned potential PET-MAD, with D3's dispersion, relaxed 32 placings, and has a work of separation of 1.51 J/m² for this one", "NaH ends, before relaxing and in one cell of its face, in NaH, NaH at 2.4 Å", "TiW ends, before relaxing and in one cell of its face, in TiW, TiW at 1.6 Å", "TiW's indices are on its ordered cell's axes, and its (100) is the (100) face of its parent bcc"], "other_endings": [], "bonding": "shortest distance across 1.84 Å (W–H, the film's atom first); contacts within 1.17 times their covalent radii and 0.7 Å of both atoms' shortest: W–H 3.9 per nm² at 1.84–1.99 Å, Ti–H 5.9 per nm² at 1.98–2.08 Å, W–Na 5.9 per nm² at 3.23–3.63 Å, Ti–Na 3.9 per nm² at 3.46–3.67 Å", "structure": {"cell_A": [[10.095, 0.0, 0.0], [0.0, 10.095, 0.0], [0.0, 0.0, 43.2]], "symbols": "Na H Na H Na H Na H Na H Na H Na H Na H Na H Na H Na H Na H Na H Na H Na H Na H Na H Na H Na H Na H Na H Na H Na H Na H Na H Na H Na H Na H Na H Na H Na H Na H Na H Na H Na H Na H Na H Na H Na H Na H Na H Na H Na H Na H Na H Na H Na H Na H Na H Na H Na H Na H Na H Na H Na H Na H Na H Na H Na H Na H Na H Na H Na H Na H Na H Na H Na H Na H Na H Na H Na H Na H Ti W Ti W Ti W Ti W Ti W Ti W Ti W Ti W Ti W Ti W Ti W Ti W Ti W Ti W Ti W Ti W Ti W Ti W Ti W Ti W Ti W Ti W Ti W Ti W Ti W Ti W Ti W Ti W Ti W Ti W Ti W Ti W Ti W Ti W Ti W Ti W Ti W Ti W Ti W Ti W", "substrate_atoms": 144, "positions_from_the_learned_potential_A": [[1.68, 1.68, 6.63], [10.09, 0.0, 6.61], [3.38, 3.37, 9.0], [1.69, 1.69, 9.0], [1.68, 1.68, 11.37], [-0.0, 3.37, 11.37], [0.0, 0.0, 13.75], [1.68, 1.68, 13.75], [1.68, 1.68, 16.13], [3.37, -0.0, 16.13], [0.0, 0.0, 18.51], [1.68, 1.68, 18.51], [1.71, 1.53, 20.74], [0.14, 10.06, 21.02], [0.76, 9.9, 23.41], [2.72, 0.84, 23.67], [1.68, 5.05, 6.63], [10.09, 3.37, 6.61], [3.38, 6.74, 9.0], [1.69, 5.05, 9.0], [1.68, 5.05, 11.37], [-0.0, 6.73, 11.37], [-0.0, 3.37, 13.75], [1.68, 5.05, 13.75], [1.68, 5.05, 16.13], [3.37, 3.37, 16.13], [-0.0, 3.37, 18.51], [1.68, 5.05, 18.51], [1.52, 4.96, 20.82], [9.96, 3.38, 21.03], [9.19, 3.56, 23.42], [1.12, 4.76, 23.55], [1.68, 8.41, 6.63], [10.09, 6.73, 6.61], [3.38, 0.01, 9.0], [1.69, 8.42, 9.0], [1.68, 8.41, 11.37], [-0.0, 10.1, 11.37], [-0.0, 6.73, 13.75], [1.68, 8.41, 13.75], [1.68, 8.41, 16.13], [3.37, 6.73, 16.13], [-0.0, 6.73, 18.51], [1.68, 8.41, 18.51], [1.76, 8.29, 20.81], [10.08, 6.73, 21.03], [10.08, 6.74, 23.42], [1.93, 7.96, 23.78], [5.05, 1.68, 6.63], [3.36, 0.0, 6.61], [6.74, 3.37, 9.0], [5.05, 1.69, 9.0], [5.05, 1.68, 11.37], [3.37, 3.37, 11.37], [3.37, -0.0, 13.75], [5.05, 1.68, 13.75], [5.05, 1.68, 16.13], [6.73, -0.0, 16.13], [3.37, -0.0, 18.51], [5.05, 1.68, 18.51], [5.08, 1.72, 21.02], [3.49, 9.91, 20.99], [3.87, 9.2, 23.31], [7.11, 2.55, 23.66], [5.05, 5.05, 6.63], [3.36, 3.37, 6.61], [6.74, 6.74, 9.0], [5.05, 5.05, 9.0], [5.05, 5.05, 11.37], [3.37, 6.73, 11.37], [3.37, 3.37, 13.75], [5.05, 5.05, 13.75], [5.05, 5.05, 16.13], [6.73, 3.37, 16.13], [3.37, 3.37, 18.51], [5.05, 5.05, 18.51], [4.94, 5.09, 20.74], [3.21, 3.27, 21.04], [2.48, 2.91, 23.27], [5.08, 6.56, 23.54], [5.05, 8.41, 6.63], [3.36, 6.73, 6.61], [6.74, 0.01, 9.0], [5.05, 8.42, 9.0], [5.05, 8.41, 11.37], [3.37, 10.1, 11.37], [3.37, 6.73, 13.75], [5.05, 8.41, 13.75], [5.05, 8.41, 16.13], [6.73, 6.73, 16.13], [3.37, 6.73, 18.51], [5.05, 8.41, 18.51], [5.14, 8.38, 20.71], [3.29, 6.6, 20.99], [3.05, 6.02, 23.38], [5.7, 8.6, 24.36], [8.42, 1.68, 6.63], [6.73, 0.0, 6.61], [0.01, 3.37, 9.0], [8.42, 1.69, 9.0], [8.41, 1.68, 11.37], [6.73, 3.37, 11.37], [6.73, -0.0, 13.75], [8.41, 1.68, 13.75], [8.41, 1.68, 16.13], [10.1, -0.0, 16.13], [6.73, -0.0, 18.51], [8.41, 1.68, 18.51], [8.43, 1.8, 20.77], [6.87, 0.07, 21.08], [7.52, 0.47, 23.31], [9.71, 1.53, 23.93], [8.42, 5.05, 6.63], [6.73, 3.37, 6.61], [0.01, 6.74, 9.0], [8.42, 5.05, 9.0], [8.41, 5.05, 11.37], [6.73, 6.73, 11.37], [6.73, 3.37, 13.75], [8.41, 5.05, 13.75], [8.41, 5.05, 16.13], [10.1, 3.37, 16.13], [6.73, 3.37, 18.51], [8.41, 5.05, 18.51], [8.32, 5.14, 20.79], [6.62, 3.56, 20.95], [6.05, 4.41, 23.48], [8.11, 5.51, 23.81], [8.42, 8.41, 6.63], [6.73, 6.73, 6.61], [0.01, 0.01, 9.0], [8.42, 8.42, 9.0], [8.41, 8.41, 11.37], [6.73, 10.1, 11.37], [6.73, 6.73, 13.75], [8.41, 8.41, 13.75], [8.41, 8.41, 16.13], [10.1, 6.73, 16.13], [6.73, 6.73, 18.51], [8.41, 8.41, 18.51], [8.58, 8.51, 20.8], [6.79, 6.87, 20.95], [7.05, 7.37, 23.17], [8.86, 8.7, 23.54], [7.03, 7.77, 36.59], [10.05, 6.75, 36.35], [8.03, 5.75, 35.04], [9.04, 8.77, 35.02], [10.05, 6.76, 33.45], [7.02, 7.77, 33.42], [9.04, 8.78, 31.86], [8.03, 5.75, 31.86], [7.03, 7.75, 30.31], [10.06, 6.75, 30.29], [8.05, 5.72, 28.68], [9.05, 8.76, 28.73], [10.06, 6.75, 27.0], [7.03, 7.74, 27.19], [8.87, 8.8, 25.56], [8.02, 5.76, 25.77], [9.05, 3.73, 36.59], [1.98, 2.71, 36.35], [10.05, 1.71, 35.04], [0.97, 4.74, 35.02], [1.97, 2.72, 33.45], [9.04, 3.73, 33.42], [0.97, 4.74, 31.86], [10.05, 1.71, 31.86], [9.05, 3.73, 30.3], [1.97, 2.73, 30.31], [10.05, 1.71, 28.71], [0.97, 4.75, 28.72], [1.97, 2.73, 27.19], [9.03, 3.72, 27.08], [1.11, 4.65, 25.56], [10.01, 1.7, 25.8], [2.99, 5.75, 36.59], [6.01, 4.73, 36.35], [3.99, 3.73, 35.04], [5.01, 6.75, 35.02], [6.01, 4.74, 33.45], [2.99, 5.75, 33.42], [5.01, 6.76, 31.86], [4.0, 3.73, 31.86], [2.98, 5.76, 30.31], [6.03, 4.74, 30.3], [4.01, 3.77, 28.73], [5.01, 6.75, 28.73], [6.02, 4.74, 27.04], [3.0, 5.79, 27.1], [5.1, 6.98, 25.45], [3.98, 3.67, 25.92], [5.01, 1.71, 36.59], [8.03, 0.69, 36.35], [6.01, 9.78, 35.04], [7.02, 2.72, 35.02], [8.03, 0.7, 33.45], [5.0, 1.71, 33.42], [7.02, 2.72, 31.86], [6.01, 9.79, 31.86], [5.01, 1.71, 30.33], [8.04, 0.69, 30.31], [6.0, 9.77, 28.75], [7.03, 2.72, 28.74], [8.04, 0.68, 27.18], [5.0, 1.69, 27.23], [6.94, 2.5, 25.58], [5.97, 9.69, 25.85], [0.97, 9.79, 36.59], [4.0, 8.77, 36.35], [1.98, 7.77, 35.04], [2.99, 0.7, 35.02], [3.99, 8.77, 33.45], [0.97, 9.78, 33.42], [2.99, 0.7, 31.86], [1.98, 7.77, 31.86], [0.97, 9.78, 30.31], [3.99, 8.76, 30.31], [1.96, 7.76, 28.66], [2.98, 0.7, 28.76], [3.97, 8.8, 27.13], [0.96, 9.79, 27.09], [3.0, 0.89, 25.57], [1.99, 7.81, 25.76]], "relaxed_positions_A": [[1.68, 1.68, 6.63], [10.09, 0.0, 6.61], [3.38, 3.37, 9.0], [1.69, 1.69, 9.0], [1.68, 1.68, 11.37], [0.0, 3.37, 11.37], [0.0, 0.0, 13.75], [1.68, 1.68, 13.75], [1.68, 1.68, 16.13], [3.37, 0.0, 16.13], [0.0, 0.0, 18.51], [1.68, 1.68, 18.51], [1.86, 1.48, 20.83], [0.2, 10.04, 20.95], [0.83, 9.86, 23.47], [2.81, 0.8, 23.56], [1.68, 5.05, 6.63], [10.09, 3.37, 6.61], [3.38, 6.74, 9.0], [1.69, 5.05, 9.0], [1.68, 5.05, 11.37], [0.0, 6.73, 11.37], [0.0, 3.37, 13.75], [1.68, 5.05, 13.75], [1.68, 5.05, 16.13], [3.37, 3.37, 16.13], [0.0, 3.37, 18.51], [1.68, 5.05, 18.51], [1.51, 4.93, 20.92], [9.91, 3.41, 20.95], [9.12, 3.64, 23.51], [1.04, 4.79, 23.54], [1.68, 8.41, 6.63], [10.09, 6.73, 6.61], [3.38, 0.01, 9.0], [1.69, 8.42, 9.0], [1.68, 8.41, 11.37], [0.0, 10.1, 11.37], [0.0, 6.73, 13.75], [1.68, 8.41, 13.75], [1.68, 8.41, 16.13], [3.37, 6.73, 16.13], [0.0, 6.73, 18.51], [1.68, 8.41, 18.51], [1.76, 8.25, 20.84], [10.08, 6.73, 20.95], [10.09, 6.74, 23.41], [1.92, 7.84, 23.77], [5.05, 1.68, 6.63], [3.36, 0.0, 6.61], [6.74, 3.37, 9.0], [5.05, 1.69, 9.0], [5.05, 1.68, 11.37], [3.37, 3.37, 11.37], [3.37, 0.0, 13.75], [5.05, 1.68, 13.75], [5.05, 1.68, 16.13], [6.73, 0.0, 16.13], [3.37, 0.0, 18.51], [5.05, 1.68, 18.51], [5.02, 1.77, 22.64], [3.42, 9.77, 20.98], [3.79, 8.94, 23.32], [7.15, 2.61, 23.59], [5.05, 5.05, 6.63], [3.36, 3.37, 6.61], [6.74, 6.74, 9.0], [5.05, 5.05, 9.0], [5.05, 5.05, 11.37], [3.37, 6.73, 11.37], [3.37, 3.37, 13.75], [5.05, 5.05, 13.75], [5.05, 5.05, 16.13], [6.73, 3.37, 16.13], [3.37, 3.37, 18.51], [5.05, 5.05, 18.51], [4.9, 4.99, 20.8], [3.13, 3.34, 21.16], [2.06, 2.83, 23.49], [5.03, 6.65, 23.51], [5.05, 8.41, 6.63], [3.36, 6.73, 6.61], [6.74, 0.01, 9.0], [5.05, 8.42, 9.0], [5.05, 8.41, 11.37], [3.37, 10.1, 11.37], [3.37, 6.73, 13.75], [5.05, 8.41, 13.75], [5.05, 8.41, 16.13], [6.73, 6.73, 16.13], [3.37, 6.73, 18.51], [5.05, 8.41, 18.51], [5.2, 8.47, 20.76], [3.28, 6.56, 20.92], [3.06, 5.81, 23.48], [5.59, 8.61, 24.43], [8.42, 1.68, 6.63], [6.73, 0.0, 6.61], [0.01, 3.37, 9.0], [8.42, 1.69, 9.0], [8.41, 1.68, 11.37], [6.73, 3.37, 11.37], [6.73, 0.0, 13.75], [8.41, 1.68, 13.75], [8.41, 1.68, 16.13], [10.1, 0.0, 16.13], [6.73, 0.0, 18.51], [8.41, 1.68, 18.51], [8.25, 1.88, 20.84], [6.96, 0.01, 21.18], [7.87, 0.54, 23.5], [10.02, 1.69, 23.86], [8.42, 5.05, 6.63], [6.73, 3.37, 6.61], [0.01, 6.74, 9.0], [8.42, 5.05, 9.0], [8.41, 5.05, 11.37], [6.73, 6.73, 11.37], [6.73, 3.37, 13.75], [8.41, 5.05, 13.75], [8.41, 5.05, 16.13], [10.1, 3.37, 16.13], [6.73, 3.37, 18.51], [8.41, 5.05, 18.51], [8.32, 5.19, 20.85], [6.67, 3.65, 20.95], [6.12, 4.63, 23.57], [8.14, 5.67, 23.81], [8.42, 8.41, 6.63], [6.73, 6.73, 6.61], [0.01, 0.01, 9.0], [8.42, 8.42, 9.0], [8.41, 8.41, 11.37], [6.73, 10.1, 11.37], [6.73, 6.73, 13.75], [8.41, 8.41, 13.75], [8.41, 8.41, 16.13], [10.1, 6.73, 16.13], [6.73, 6.73, 18.51], [8.41, 8.41, 18.51], [8.6, 8.54, 20.89], [6.82, 6.91, 20.93], [7.05, 7.55, 23.31], [8.97, 8.68, 23.53], [7.03, 7.77, 36.6], [10.05, 6.75, 36.36], [8.03, 5.75, 35.05], [9.04, 8.78, 35.02], [10.05, 6.76, 33.46], [7.02, 7.77, 33.42], [9.04, 8.78, 31.87], [8.03, 5.75, 31.87], [7.02, 7.75, 30.31], [10.06, 6.75, 30.31], [8.05, 5.72, 28.69], [9.04, 8.77, 28.7], [10.07, 6.75, 27.07], [7.04, 7.75, 27.15], [9.03, 8.7, 25.61], [8.07, 5.79, 25.79], [9.05, 3.73, 36.6], [1.98, 2.72, 36.36], [10.05, 1.71, 35.05], [0.97, 4.74, 35.02], [1.97, 2.72, 33.46], [9.04, 3.73, 33.42], [0.97, 4.74, 31.87], [10.05, 1.71, 31.87], [9.05, 3.72, 30.3], [1.97, 2.73, 30.32], [10.04, 1.7, 28.68], [0.98, 4.74, 28.7], [1.95, 2.71, 27.1], [9.02, 3.71, 27.1], [1.0, 4.76, 25.62], [10.04, 1.7, 25.8], [2.99, 5.75, 36.6], [6.01, 4.73, 36.36], [3.99, 3.73, 35.05], [5.01, 6.76, 35.02], [6.01, 4.74, 33.46], [2.99, 5.75, 33.42], [5.0, 6.76, 31.87], [4.0, 3.73, 31.87], [2.99, 5.75, 30.3], [6.02, 4.74, 30.31], [3.99, 3.77, 28.72], [5.0, 6.75, 28.7], [6.04, 4.76, 27.03], [3.02, 5.76, 27.1], [5.02, 7.03, 25.48], [4.08, 3.58, 25.91], [5.01, 1.72, 36.6], [8.03, 0.7, 36.36], [6.01, 9.79, 35.05], [7.02, 2.72, 35.02], [8.03, 0.7, 33.46], [5.0, 1.71, 33.42], [7.02, 2.72, 31.87], [6.01, 9.79, 31.87], [5.01, 1.71, 30.35], [8.04, 0.7, 30.32], [6.05, 9.76, 28.74], [7.05, 2.73, 28.74], [8.04, 0.68, 27.08], [5.0, 1.68, 27.34], [6.82, 2.52, 25.53], [5.83, 9.81, 25.8], [0.97, 9.79, 36.6], [4.0, 8.77, 36.36], [1.98, 7.77, 35.05], [2.99, 0.7, 35.02], [3.99, 8.78, 33.46], [0.97, 9.79, 33.42], [2.99, 0.7, 31.87], [1.98, 7.77, 31.87], [0.96, 9.78, 30.3], [3.99, 8.77, 30.32], [1.96, 7.76, 28.7], [2.96, 0.69, 28.77], [3.92, 8.81, 27.18], [0.98, 9.79, 27.1], [3.16, 0.85, 25.51], [2.0, 7.77, 25.75]], "largest_force_eV_per_A": 0.019}, "notes_on_the_results": {"warnings": ["The joined cell has rearranged, moving an atom of H in NaH by 2.3 Å, and another search could end elsewhere.", "The crystals have begun to react or mix, and the values include that. These atoms have lost at least half of their shortest bonds to their own crystal, and are bonded to the other: 1 H of NaH (from Na to W)."]}, "run_times": ["structure search with the learned potential PET-MAD and D3 (224 atoms): 425 s on 16 vCPUs (AMD EPYC).", "r²SCAN+rVV10 potentials and edges of a bulk crystal in our DFT code (2 atoms): 5 s on 16 vCPUs (AMD EPYC).", "HSE06 band edges of a bulk crystal in our DFT code (2 atoms): 4 s on 16 vCPUs (AMD EPYC).", "r²SCAN+rVV10 relaxation of a slab in our DFT code (224 atoms): 4,463 s on 16 vCPUs (Intel Xeon).", "r²SCAN+rVV10 relaxation of a slab in our DFT code, 3 runs (80 to 224 atoms): 79 to 1,048 s each on 16 vCPUs (Intel Xeon).", "r²SCAN+rVV10 single point of a slab in our DFT code (224 atoms): 219 s on 60 vCPUs (AMD EPYC).", "r²SCAN+rVV10 single point of a slab in our DFT code, 2 runs (80 to 144 atoms): 106 to 194 s each on 16 vCPUs (Intel Xeon)."]}